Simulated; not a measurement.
{"formula": "Cu5Al2Te7", "space_group": "C2", "property": "Bader charges", "method": {"name": "r²SCAN+rVV10, with Bader's analysis of the density", "program": "our DFT code", "known_error": "In our tests on over 100 crystals, our DFT code's and VASP's mean charges of an element differed by 0.01 e in the median, and by about 0.3 e at most, in perchlorates, where our DFT code's match a calculation with all the electrons."}, "notes": ["Sites are numbered by element in the order of the structure's list, and are given only where an element's atoms differ by 0.05 e or more.", "A Bader charge is not an oxidation state: in a salt it's usually smaller, and in an alloy it also counts how the atoms share the space.", "Our own script averages the atoms' charges, and gives any maximum of the density on a bond between two like atoms of a non-metal or metalloid to those atoms.", "Electrons between the atoms, as in an electride, count as an atom's unless the density has a maximum there.", "The values leave out spin–orbit coupling."], "structure": {"cell": {"a": 13.296, "b": 5.925, "c": 9.326, "beta": 98.31}, "sites": [["Cu", "2a", 0, 0, 0], ["Cu", "4c", 0.1443, 0.0042, 0.4272], ["Cu", "4c", 0.2149, 0.5009, 0.1429], ["Al", "4c", 0.0723, 0.4946, 0.718], ["Te", "2b", 0, 0.7636, 0.5], ["Te", "4c", 0.0762, 0.2455, 0.2109], ["Te", "4c", 0.1446, 0.7584, 0.9348], ["Te", "4c", 0.2181, 0.2453, 0.6408]], "relaxed_in": "r²SCAN+rVV10", "starting_structure": "a guess, made by putting other elements into another crystal's structure, and relaxing or resizing it with learned potentials"}, "values": {"mean_charges_e": {"Cu": 0.22, "Al": 1.94, "Te": -0.71}, "charges_of_unlike_sites_e": {"Te1": -0.99, "Te2": -0.66, "Te3": -0.67, "Te4": -0.67}, "mean_basin_volumes_Å3": {"Cu": 16.4, "Al": 8.8, "Te": 37.7}}, "ground_state": {"method": "r²SCAN+rVV10", "program": "our DFT code", "energy_above_hull_meV_per_atom": 10, "magnetic_order": "none"}, "run_times": {"this_property": ["Our DFT code, r²SCAN+rVV10 single point with Bader charges (14 atoms, 288 k-points): 56 s on 16 vCPUs (AMD EPYC)."]}}